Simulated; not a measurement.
{"material": "R-3m Bi₂Te₃(0001) on Pnma SnS(100)", "family": "junctions of semiconductors and insulators", "design": {"substrate": "SnS", "film": "Bi2Te3", "fit": 1}, "method": "One abrupt interface between two stoichiometric slabs in vacuum, at 0 K, with the film strained to the substrate. Indices are on the axes of each space group's standard setting. Each crystal was relaxed beforehand in r²SCAN+rVV10 in VASP. The learned potential PET-MAD ranked its faces and endings, and with D3 chose the arrangement, and but for magnetic metals and some other magnets set the film's thinning and inner displacements and each slab's far face, which DFT holds as they are. r²SCAN+rVV10 in our DFT code (PAW, 480 eV, dipole correction) relaxed up to 6 Å on each side of the interface, and the same atoms of each slab alone, for up to three pairs of endings. The values are those of the pair with the highest work of separation less the cost of its two cuts, which is the potential's less what the bare slabs gain in DFT. Band edges are those of the unstrained bulk crystals in HSE06, plus any spin–orbit shift, lined up by the atoms' potentials in each slab's middle, and followed to the interface along any field there. The spin–orbit shifts of Bi₂Te₃ are HSE06's own, on that build. They're how far the whole zone's edges move, against the mean potential, when the coupling is turned on. The spin–orbit shifts of SnS are from r²SCAN in VASP.", "check_against_measurements": {"summary": "The valence offsets were compared with published measurements on 103 pairs, whatever face was measured, and the conduction offsets on 40, many of them derived from measured gaps. They were 0.91 and 0.93 eV off (root mean square). Half of the valence offsets were within 0.38 eV, but 19 missed by over 1 eV, and the worst by 3.9 eV. Sorted afterwards, those with a face that is said to be made neutral by a partly filled plane, or with a warning of a field, did no better than predicting no change, and those with a gap of over 6 eV were about 1.2 eV off. The work and the dipole are unchecked. About a fifth of the library was added after this comparison: most of its magnets, ordered alloys and semimetals, every crystal of over 24 atoms, and those with Pr, Nd or a noble gas.", "properties": {"valence offset": {"bar": "missed, with a mean error in a change of 0.92 eV, against a bar of 0.35 and 1.76 for predicting no change", "least_change_taken_as_resolved": "0.95 eV"}, "conduction offset": {"bar": "missed, with a mean error in a change of 0.70 eV, against a bar of 0.35 and 1.42 for predicting no change", "least_change_taken_as_resolved": "0.95 eV"}}}, "known_limit": "Our DFT code often warns that a k-mesh, which is shifted off Γ, lacks the crystal's symmetry. For 107 bulk crystals with that warning, the HSE06 gaps were within 0.1 eV of VASP's. Its effect on the slabs is untested.", "warnings": ["Nothing tests how far the two crystals would react in time, or whether this interface could be grown. Other faces, endings or oxygen contents can give very different values."], "caution": "Some of these results are doubtful; see the notes after them.", "substrate": {"formula": "SnS", "space_group": "Pnma", "lattice_lengths_A": [11.164, 3.962, 4.426], "face": "(100)", "cells_in_the_ending": 1, "outer_planes_before_relaxing": "Sn, S at 0.3 Å, S at 2.6 Å, Sn at 2.9 Å", "on_the_relaxed_bare_face": "each element's outermost atom lies at a depth of 0.0 Å for Sn and 0.4 Å for S", "hse06_gap_eV": 1.13, "r2scan_rvv10_gap_without_spin_orbit_coupling_eV": 1.05, "spin_orbit_coupling_included": true, "bare_ionisation_energy_eV": 4.7, "bare_electron_affinity_eV": 3.57}, "film": {"formula": "Bi2Te3", "space_group": "R-3m", "lattice_lengths_A": [4.393, 4.393, 31.582], "face": "(0001)", "cells_in_the_ending": 1, "outer_planes_before_relaxing": "Te, Bi at 1.7 Å", "on_the_relaxed_bare_face": "each element's outermost atom lies at a depth of 0.0 Å for Te and 1.7 Å for Bi", "note": "The lattice lengths are the unstrained crystal's, and the bare levels the strained film's.", "hse06_gap_eV": 0.08, "r2scan_rvv10_gap_without_spin_orbit_coupling_eV": 0.72, "spin_orbit_coupling_included": true, "bare_ionisation_energy_eV": 5.41, "bare_electron_affinity_eV": 5.33}, "fit": "2 cells of Bi₂Te₃(0001) on 2 of SnS(100), with [1-210] along [001], in 35.1 Å² and 62 atoms; the film is strained by +4.1% and +0.7% in the plane and −3.0% along its normal", "values": {"valence_offset_eV": null, "conduction_offset_eV": null, "work_of_separation_J_per_m2": 0.32, "shortest_distance_across_A": 3.64, "interface_dipole_eV": null, "alignment": null}, "standard_errors": {}, "definitions": {"valence_offset_eV": "The film's valence edge less the substrate's.", "conduction_offset_eV": "The film's conduction edge less the substrate's.", "work_of_separation_J_per_m2": "The energy to part the interface into two relaxed slabs, with the film still strained.", "shortest_distance_across_A": "The shortest distance between an atom of the substrate and one of the film.", "interface_dipole_eV": "How far joining raises the film's levels against the substrate's, from where a common vacuum level puts them."}, "search": ["the learned potential PET-MAD, with D3's dispersion, relaxed 32 placings, and has a work of separation of 0.31 J/m² for this one", "SnS ends, before relaxing and in one cell of its face, in Sn, S at 0.3 Å, S at 2.6 Å, Sn at 2.9 Å", "Bi₂Te₃ ends, before relaxing and in one cell of its face, in Te, Bi at 1.7 Å"], "other_endings": [], "bonding": "shortest distance across 3.64 Å (Te–S, the film's atom first); contacts within 1.17 times their covalent radii and 0.7 Å of both atoms' shortest: none", "structure": {"cell_A": [[0.0, 4.426, 0.0], [-7.924, 0.0, 0.0], [0.0, 0.0, 64.0]], "symbols": "Sn S S Sn Sn S S Sn Sn S S Sn Sn S S Sn Sn S S Sn Sn S S Sn Sn S S Sn Sn S S Sn Te Bi Te Bi Te Te Bi Te Bi Te Te Bi Te Bi Te Te Bi Te Bi Te Te Bi Te Bi Te Te Bi Te Bi Te", "substrate_atoms": 32, "positions_from_the_learned_potential_A": [[-1.0, 3.97, 6.64], [-2.98, 2.23, 7.01], [-1.0, 0.01, 9.21], [-2.98, 1.74, 9.56], [-0.99, 2.77, 12.25], [-2.97, 0.07, 12.6], [-0.99, 2.28, 14.84], [-2.97, 0.56, 15.19], [-0.99, 3.87, 17.84], [-2.97, 2.14, 18.18], [-0.99, 4.36, 20.43], [-2.97, 1.66, 20.77], [-0.98, 2.71, 23.44], [-2.97, 0.0, 23.79], [-0.98, 2.24, 25.96], [-2.95, 0.48, 26.39], [-4.96, 3.97, 6.64], [-6.94, 2.23, 7.01], [-4.96, 0.01, 9.21], [-6.94, 1.74, 9.56], [-4.95, 2.77, 12.25], [-6.93, 0.07, 12.6], [-4.95, 2.28, 14.84], [-6.93, 0.56, 15.19], [-4.95, 3.87, 17.84], [-6.93, 2.14, 18.18], [-4.95, 4.36, 20.43], [-6.93, 1.66, 20.77], [-4.94, 2.69, 23.49], [-6.92, 0.01, 23.8], [-4.94, 2.22, 26.04], [-6.93, 0.49, 26.39], [-7.71, 0.45, 57.36], [-6.36, 2.66, 55.7], [-5.01, 0.45, 53.68], [-7.6, 0.44, 51.69], [-6.27, 2.66, 50.03], [-5.02, 0.44, 47.11], [-3.68, 2.66, 45.45], [-6.3, 2.65, 43.47], [-4.96, 0.44, 41.48], [-3.62, 2.66, 39.82], [-6.34, 2.66, 36.9], [-5.0, 0.44, 35.24], [-7.58, 0.44, 33.24], [-6.24, 2.65, 31.25], [-4.88, 0.44, 29.61], [-3.75, 2.66, 57.36], [-2.4, 0.44, 55.7], [-1.04, 2.66, 53.68], [-3.64, 2.65, 51.69], [-2.3, 0.44, 50.03], [-1.05, 2.66, 47.11], [-7.64, 0.44, 45.45], [-2.34, 0.44, 43.47], [-1.0, 2.65, 41.48], [-7.59, 0.44, 39.82], [-2.38, 0.44, 36.9], [-1.04, 2.66, 35.24], [-3.63, 2.66, 33.25], [-2.26, 0.45, 31.26], [-0.92, 2.66, 29.6]], "relaxed_positions_A": [[-1.0, 3.97, 6.64], [-2.98, 2.23, 7.01], [-1.0, 0.01, 9.21], [-2.98, 1.74, 9.56], [-0.99, 2.77, 12.25], [-2.97, 0.07, 12.6], [-0.99, 2.28, 14.84], [-2.97, 0.56, 15.19], [-0.99, 3.87, 17.84], [-2.97, 2.14, 18.18], [-0.99, 4.36, 20.43], [-2.97, 1.66, 20.77], [-0.98, 2.72, 23.42], [-2.97, 0.02, 23.81], [-0.98, 2.24, 25.97], [-2.94, 0.49, 26.37], [-4.96, 3.97, 6.64], [-6.94, 2.23, 7.01], [-4.96, 0.01, 9.21], [-6.94, 1.74, 9.56], [-4.95, 2.77, 12.25], [-6.93, 0.07, 12.6], [-4.95, 2.28, 14.84], [-6.93, 0.56, 15.19], [-4.95, 3.87, 17.84], [-6.93, 2.14, 18.18], [-4.95, 4.36, 20.43], [-6.93, 1.66, 20.77], [-4.95, 2.7, 23.48], [-6.92, 0.02, 23.83], [-4.94, 2.23, 26.05], [-6.94, 0.5, 26.38], [-7.7, 0.45, 57.37], [-6.36, 2.66, 55.72], [-5.0, 0.45, 53.69], [-7.6, 0.44, 51.71], [-6.26, 2.66, 50.05], [-5.01, 0.44, 47.13], [-3.67, 2.66, 45.47], [-6.29, 2.66, 43.48], [-4.96, 0.44, 41.5], [-3.62, 2.66, 39.84], [-6.33, 2.66, 36.92], [-4.99, 0.44, 35.25], [-7.59, 0.44, 33.25], [-6.25, 2.65, 31.26], [-4.89, 0.44, 29.6], [-3.74, 2.66, 57.37], [-2.39, 0.45, 55.72], [-1.04, 2.66, 53.69], [-3.63, 2.66, 51.71], [-2.3, 0.44, 50.05], [-1.05, 2.66, 47.13], [-7.63, 0.44, 45.47], [-2.33, 0.44, 43.48], [-0.99, 2.66, 41.5], [-7.58, 0.44, 39.84], [-2.37, 0.44, 36.92], [-1.03, 2.66, 35.25], [-3.62, 2.66, 33.26], [-2.27, 0.45, 31.26], [-0.93, 2.67, 29.59]], "largest_force_eV_per_A": 0.054}, "notes_on_the_results": {"warnings": ["Spin–orbit coupling may close or invert Bi₂Te₃'s gap, so its edges may be out by a few tenths of an eV.", "The comparison with measurements had no search of the whole zone, and took every spin–orbit shift from r²SCAN, so it doesn't test how the edges of SnS and Bi₂Te₃ are found here."], "why_null": "Values of valence_offset_eV, conduction_offset_eV, interface_dipole_eV and alignment that aren't known to be sound are left out."}, "run_times": ["structure search with the learned potential PET-MAD and D3 (62 atoms): 108 s on 16 vCPUs (AMD EPYC).", "r²SCAN+rVV10 potentials and edges of a bulk crystal in our DFT code, 2 runs (5 to 8 atoms): 7 to 8 s each on 16 vCPUs (AMD EPYC, Intel Xeon).", "HSE06 band edges of a bulk crystal in our DFT code, 2 runs (5 to 8 atoms): 10 to 20 s each on 16 vCPUs (AMD EPYC, Intel Xeon).", "r²SCAN+rVV10 relaxation of a slab in our DFT code, 3 runs (30 to 62 atoms): 52 to 119 s each on 16 vCPUs (AMD EPYC, Intel Xeon).", "r²SCAN+rVV10 single point of a slab in our DFT code, 3 runs (30 to 62 atoms): 34 to 216 s each on 16 vCPUs (AMD EPYC, Intel Xeon).", "HSE06 band edges of SnS, at listed points and over the zone, in our DFT code (8 atoms): 13 s on 16 vCPUs (AMD EPYC).", "HSE06 band edges of Bi₂Te₃, at listed points and over the zone, in our DFT code (5 atoms): 14 s on 16 vCPUs (AMD EPYC).", "HSE06 band edges of Bi₂Te₃ over the zone, without and with spin–orbit coupling, each started from r²SCAN, in our DFT code (5 atoms): 174 s on 16 vCPUs (Intel Xeon)."]}